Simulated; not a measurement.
{"material": "CaCu5", "structure_type": "space group P6/mmm", "space_group": "P6/mmm (191)", "method": "Plane-wave PAW DFT, on a perfect, fully ordered crystal. r²SCAN, PBEsol and RPBE each relaxed it at 0 K within its space group, and searched its primitive cell for a lower electronic or magnetic state. Each keeps its own lattice. The main method is r²SCAN, whose lattice and moments any further method takes, with no such search. Spin–orbit coupling is left out unless it's named. The values are thermal means at 295 K over the interpolated bands' Fermi surface, of both spins. ρλ is the resistivity times the mean free path if every state has the same path, and at equal specularity and reflection a lower one usually means that walls and grain boundaries cost less. Its mean is that of the mean conductivity. The ballistic conductance is per area of the named plane. Sheets are counted in the double-zone scheme where the space group sticks bands together. These values have no lab check of their own.", "conventional_cell_by_method": {"r²SCAN": {"a_A": 5.0483, "c_A": 4.0021}, "PBEsol": {"a_A": 5.0124, "c_A": 3.9924}, "RPBE": {"a_A": 5.184, "c_A": 4.1117}}, "primitive_cell_in_r²SCAN": {"vectors_A": [[5.0483, 0.0, 0.0], [-2.5242, 4.372, 0.0], [0.0, 0.0, 4.0021]], "fractional_sites": [["Ca", 0.0, 0.0, 0.0], ["Cu", 0.3333, 0.6667, 0.0], ["Cu", 0.6667, 0.3333, 0.0], ["Cu", 0.5, 0.0, 0.5], ["Cu", 0.0, 0.5, 0.5], ["Cu", 0.5, 0.5, 0.5]]}, "by_method": {"r²SCAN": {"rho_lambda_1e-16_ohm_m2": {"along a": 12.5, "along c": 6.69, "mean": 9.67}, "ballistic_conductance_1e15_S_m2": {"(0001)": 0.926, "(10-10)": 0.642, "(11-20)": 0.662, "(10-11)": 0.869, "mean over all planes": 0.775}, "area_of_both_spins_per_A2": 31.6, "mean_speed_1e5_m_s": 8.48, "states_per_eV_and_atom": 0.366}, "PBEsol": {"rho_lambda_1e-16_ohm_m2": {"along a": 11.6, "along c": 6.7, "mean": 9.31}, "ballistic_conductance_1e15_S_m2": {"(0001)": 0.928, "(10-10)": 0.678, "(11-20)": 0.703, "(10-11)": 0.893, "mean over all planes": 0.805}, "area_of_both_spins_per_A2": 32.8, "mean_speed_1e5_m_s": 8.09, "states_per_eV_and_atom": 0.389}, "RPBE": {"rho_lambda_1e-16_ohm_m2": {"along a": 13.2, "along c": 7.02, "mean": 10.2}, "ballistic_conductance_1e15_S_m2": {"(0001)": 0.888, "(10-10)": 0.609, "(11-20)": 0.624, "(10-11)": 0.822, "mean over all planes": 0.734}, "area_of_both_spins_per_A2": 29.9, "mean_speed_1e5_m_s": 8.2, "states_per_eV_and_atom": 0.385}, "r²SCAN with spin–orbit coupling": {"rho_lambda_1e-16_ohm_m2": {"along a": 12.5, "along c": 6.7, "mean": 9.7}, "ballistic_conductance_1e15_S_m2": {"(0001)": 0.924, "(10-10)": 0.64, "(11-20)": 0.66, "(10-11)": 0.866, "mean over all planes": 0.773}, "area_of_both_spins_per_A2": 31.5, "mean_speed_1e5_m_s": 8.45, "states_per_eV_and_atom": 0.366}, "LAK": {"rho_lambda_1e-16_ohm_m2": {"along a": 12.1, "along c": 6.73, "mean": 9.58}, "ballistic_conductance_1e15_S_m2": {"(0001)": 0.921, "(10-10)": 0.653, "(11-20)": 0.675, "(10-11)": 0.874, "mean over all planes": 0.783}, "area_of_both_spins_per_A2": 31.9, "mean_speed_1e5_m_s": 8.44, "states_per_eV_and_atom": 0.371}, "TASK": {"rho_lambda_1e-16_ohm_m2": {"along a": 13.4, "along c": 6.54, "mean": 9.94}, "ballistic_conductance_1e15_S_m2": {"(0001)": 0.942, "(10-10)": 0.609, "(11-20)": 0.625, "(10-11)": 0.855, "mean over all planes": 0.754}, "area_of_both_spins_per_A2": 30.7, "mean_speed_1e5_m_s": 9.03, "states_per_eV_and_atom": 0.336}, "HSE06": {"rho_lambda_1e-16_ohm_m2": {"along a": 12.4, "along c": 6.64, "mean": 9.62}, "ballistic_conductance_1e15_S_m2": {"(0001)": 0.943, "(10-10)": 0.648, "(11-20)": 0.662, "(10-11)": 0.871, "mean over all planes": 0.779}, "area_of_both_spins_per_A2": 31.8, "mean_speed_1e5_m_s": 10.7, "states_per_eV_and_atom": 0.287}}, "mean_rho_lambda": {"range_across_methods_as_percent_of_their_mean": 9.3, "over_copper's_in_the_same_functional": {"r²SCAN": 1.47, "PBEsol": 1.43, "RPBE": 1.48, "r²SCAN with spin–orbit coupling": 1.47, "LAK": 1.45, "TASK": 1.51, "HSE06": 1.46}}, "sheets_in_r²SCAN_at_0_K_with_at_least_1_percent_of_the_area": [{"copies": 1, "form": "open", "percent_of_the_area": 58.0, "mean_speed_1e5_m_s": 8.17}, {"copies": 2, "form": "closed, around electrons", "percent_of_the_area": 22.0, "mean_speed_1e5_m_s": 8.3}, {"copies": 1, "form": "closed, around holes", "percent_of_the_area": 8.7, "mean_speed_1e5_m_s": 7.97}, {"copies": 3, "form": "closed, around electrons", "percent_of_the_area": 12.0, "mean_speed_1e5_m_s": 10.1}], "percent_of_the_projected_states_within_0.1_eV_of_the_Fermi_level_in_r²SCAN": {"Ca s": 8, "Ca p": 2, "Ca d": 6, "Cu s": 36, "Cu p": 21, "Cu d": 27}, "run_times": ["r²SCAN relaxation of the crystal, with a search for lower electronic states, in the DFT code (6 atoms): 67 s on 32 vCPUs (AMD EPYC 9755).", "PBEsol relaxation of the crystal, with a search for lower electronic states, in the DFT code (6 atoms): 28 s on 32 vCPUs (AMD EPYC).", "RPBE relaxation of the crystal, with a search for lower electronic states, in the DFT code (6 atoms): 30 s on 32 vCPUs (AMD EPYC).", "r²SCAN Fermi surface, in the DFT code (6 atoms): 28 s on 16 vCPUs (Intel Xeon).", "PBEsol Fermi surface, in the DFT code (6 atoms): 13 s on 16 vCPUs (Intel Xeon).", "RPBE Fermi surface, in the DFT code (6 atoms): 17 s on 16 vCPUs (AMD EPYC 9R45).", "r²SCAN with spin–orbit coupling Fermi surface, in the DFT code (6 atoms): 42 s on 16 vCPUs (AMD EPYC).", "LAK Fermi surface, in the DFT code (6 atoms): 17 s on 16 vCPUs (Intel Xeon 6975P-C).", "TASK Fermi surface, in the DFT code (6 atoms): 7 s on 16 vCPUs (AMD EPYC 9R45).", "HSE06 Fermi surface, in the DFT code (6 atoms): 25 s on 16 vCPUs (AMD EPYC)."]}